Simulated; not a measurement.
{"material": "Fm-3m PbS(100) on Ibam SiS₂(010)", "family": "junctions of semiconductors and insulators", "design": {"substrate": "SiS2", "film": "PbS", "fit": 1}, "method": "One abrupt interface between two stoichiometric slabs in vacuum, at 0 K, with the film strained to the substrate. Indices are on the axes of each space group's standard setting. Each crystal was relaxed beforehand in r²SCAN+rVV10 in VASP. The learned potential PET-MAD ranked its faces and endings, and with D3 chose the arrangement, and but for magnetic metals and some other magnets set the film's thinning and inner displacements and each slab's far face, which DFT holds as they are. r²SCAN+rVV10 in our DFT code (PAW, 480 eV, dipole correction) relaxed up to 6 Å on each side of the interface, and the same atoms of each slab alone, for up to three pairs of endings. The values are those of the pair with the highest work of separation less the cost of its two cuts, which is the potential's less what the bare slabs gain in DFT. Band edges are those of the unstrained bulk crystals in HSE06, plus any spin–orbit shift, lined up by the atoms' potentials in each slab's middle, and followed to the interface along any field there. The spin–orbit shifts of PbS are HSE06's own, on that build. They're how far the whole zone's edges move, against the mean potential, when the coupling is turned on.", "check_against_measurements": {"summary": "The valence offsets were compared with published measurements on 103 pairs, whatever face was measured, and the conduction offsets on 40, many of them derived from measured gaps. They were 0.91 and 0.93 eV off (root mean square). Half of the valence offsets were within 0.38 eV, but 19 missed by over 1 eV, and the worst by 3.9 eV. Sorted afterwards, those with a face that is said to be made neutral by a partly filled plane, or with a warning of a field, did no better than predicting no change, and those with a gap of over 6 eV were about 1.2 eV off. The work and the dipole are unchecked. About a fifth of the library was added after this comparison: most of its magnets, ordered alloys and semimetals, every crystal of over 24 atoms, and those with Pr, Nd or a noble gas.", "properties": {"valence offset": {"bar": "missed, with a mean error in a change of 0.92 eV, against a bar of 0.35 and 1.76 for predicting no change", "least_change_taken_as_resolved": "0.95 eV"}, "conduction offset": {"bar": "missed, with a mean error in a change of 0.70 eV, against a bar of 0.35 and 1.42 for predicting no change", "least_change_taken_as_resolved": "0.95 eV"}}}, "known_limit": "Our DFT code often warns that a k-mesh, which is shifted off Γ, lacks the crystal's symmetry. For 107 bulk crystals with that warning, the HSE06 gaps were within 0.1 eV of VASP's. Its effect on the slabs is untested.", "warnings": ["Nothing tests how far the two crystals would react in time, or whether this interface could be grown. Other faces, endings or oxygen contents can give very different values."], "caution": "Some of these results are doubtful; see the notes after them.", "substrate": {"formula": "SiS2", "space_group": "Ibam", "lattice_lengths_A": [5.58, 9.494, 5.525], "face": "(010)", "cells_in_the_ending": 1, "outer_planes_before_relaxing": "S₂, Si₂ at 1.1 Å, S₂ at 2.3 Å", "on_the_relaxed_bare_face": "each element's outermost atom lies at a depth of 0.0 Å for S and 1.2 Å for Si", "hse06_gap_eV": 3.87, "r2scan_rvv10_gap_without_spin_orbit_coupling_eV": 3.13, "spin_orbit_coupling_included": false, "bare_ionisation_energy_eV": 6.88, "bare_electron_affinity_eV": 3.01}, "film": {"formula": "PbS", "space_group": "Fm-3m", "lattice_lengths_A": [5.944, 5.944, 5.944], "face": "(100)", "cells_in_the_ending": 1, "outer_planes_before_relaxing": "PbS, PbS at 3.0 Å", "on_the_relaxed_bare_face": "each element's outermost atom lies at a depth of 0.0 Å for Pb and 0.1 Å for S", "note": "The lattice lengths are the unstrained crystal's, and the bare levels the strained film's.", "hse06_gap_eV": 0.3, "r2scan_rvv10_gap_without_spin_orbit_coupling_eV": 0.59, "spin_orbit_coupling_included": true, "bare_ionisation_energy_eV": 4.31, "bare_electron_affinity_eV": 4.01}, "fit": "9 cells of PbS(100) on 5 of SiS₂(010), with [01-1] along [10-2], in 154.1 Å² and 264 atoms; the film is strained by −1.1% and −2.0% in the plane and +0.7% along its normal", "values": {"valence_offset_eV": 2.62, "conduction_offset_eV": -0.95, "work_of_separation_J_per_m2": 0.23, "shortest_distance_across_A": 3.41, "interface_dipole_eV": 0.05, "alignment": "straddling (type I), with the lower conduction edge in PbS and the higher valence edge in PbS"}, "standard_errors": {}, "definitions": {"valence_offset_eV": "The film's valence edge less the substrate's.", "conduction_offset_eV": "The film's conduction edge less the substrate's.", "work_of_separation_J_per_m2": "The energy to part the interface into two relaxed slabs, with the film still strained.", "shortest_distance_across_A": "The shortest distance between an atom of the substrate and one of the film.", "interface_dipole_eV": "How far joining raises the film's levels against the substrate's, from where a common vacuum level puts them."}, "search": ["the learned potential PET-MAD, with D3's dispersion, relaxed 32 placings, and has a work of separation of 0.28 J/m² for this one", "SiS₂ ends, before relaxing and in one cell of its face, in S₂, Si₂ at 1.1 Å, S₂ at 2.3 Å", "PbS ends, before relaxing and in one cell of its face, in PbS, PbS at 3.0 Å"], "other_endings": [], "bonding": "shortest distance across 3.41 Å (Pb–S, the film's atom first); contacts within 1.17 times their covalent radii and 0.7 Å of both atoms' shortest: none", "structure": {"cell_A": [[-11.049, 5.58, 0.0], [-5.525, -11.159, 0.0], [0.0, 0.0, 56.0]], "symbols": "S S Si Si S S S S Si Si S S S S Si Si S S S S Si Si S S S S Si Si S S S S Si Si S S S S Si Si S S S S Si Si S S S S Si Si S S S S Si Si S S S S Si Si S S S S Si Si S S S S Si Si S S S S Si Si S S S S Si Si S S S S Si Si S S S S Si Si S S S S Si Si S S S S Si Si S S S S Si Si S S Pb S Pb S Pb S Pb S Pb S Pb S Pb S Pb S Pb S Pb S Pb S Pb S Pb S Pb S Pb S Pb S Pb S Pb S Pb S Pb S Pb S Pb S Pb S Pb S Pb S Pb S Pb S Pb S Pb S Pb S Pb S Pb S Pb S Pb S Pb S Pb S Pb S Pb S Pb S Pb S Pb S Pb S Pb S Pb S Pb S Pb S Pb S Pb S Pb S Pb S Pb S Pb S Pb S Pb S Pb S Pb S Pb S Pb S Pb S Pb S Pb S Pb S Pb S Pb S Pb S Pb S Pb S Pb S Pb S Pb S Pb S Pb S", "substrate_atoms": 120, "positions_from_the_learned_potential_A": [[-11.05, -1.64, 7.57], [-8.29, -3.93, 7.56], [-6.91, -2.79, 8.72], [-9.67, -2.79, 8.72], [-11.05, -3.95, 9.85], [-8.29, -1.63, 9.86], [-8.29, -4.41, 12.43], [-11.05, -1.17, 12.43], [-9.67, -0.0, 13.55], [-6.91, -0.0, 13.55], [-8.29, -1.17, 14.68], [-11.05, -4.41, 14.68], [-11.05, -1.62, 17.17], [-8.29, -3.96, 17.17], [-6.91, -2.79, 18.3], [-9.67, -2.79, 18.3], [-11.05, -3.96, 19.43], [-8.29, -1.62, 19.43], [-8.24, -4.36, 21.93], [-11.01, -1.18, 21.89], [-9.66, -5.51, 23.03], [-6.9, -5.57, 23.06], [-8.28, -1.17, 24.2], [-5.46, -4.5, 24.24], [-11.05, 3.94, 7.57], [-8.29, 1.65, 7.56], [-6.91, 2.79, 8.72], [-9.67, 2.79, 8.72], [-11.05, 1.63, 9.85], [-8.29, 3.95, 9.86], [-8.29, 1.17, 12.43], [-11.05, 4.41, 12.43], [-15.19, -5.58, 13.55], [-12.43, -5.58, 13.55], [-13.81, -6.75, 14.68], [-11.05, 1.17, 14.68], [-11.05, 3.96, 17.17], [-8.29, 1.62, 17.17], [-6.91, 2.79, 18.3], [-9.67, 2.79, 18.3], [-11.05, 1.62, 19.43], [-8.29, 3.96, 19.43], [-8.29, 1.17, 21.93], [-11.06, 4.37, 21.95], [-9.67, -0.01, 23.05], [-6.91, 0.0, 23.05], [-13.77, -6.75, 24.19], [-5.54, 1.18, 24.2], [-5.53, -1.64, 7.57], [-2.76, -3.93, 7.56], [-1.38, -2.79, 8.72], [-4.15, -2.79, 8.72], [-5.53, -3.95, 9.85], [-2.77, -1.63, 9.86], [-2.76, -4.41, 12.43], [-5.52, -1.17, 12.43], [-4.14, -0.0, 13.55], [-1.38, -0.0, 13.55], [-2.76, -1.17, 14.68], [-5.52, -4.41, 14.68], [-5.52, -1.62, 17.17], [-2.76, -3.96, 17.17], [-12.43, 2.79, 18.3], [-4.14, -2.79, 18.3], [-5.52, -3.96, 19.43], [-2.76, -1.62, 19.43], [-2.76, -4.45, 21.92], [-5.51, -1.17, 21.95], [-4.14, -5.65, 23.01], [-12.44, -0.06, 23.01], [-2.77, -1.12, 24.26], [-11.08, 1.11, 24.19], [-11.05, -7.22, 7.57], [-8.29, -9.51, 7.56], [-6.91, -8.37, 8.72], [-9.67, -8.37, 8.72], [-5.53, 1.63, 9.85], [-8.29, -7.21, 9.86], [-2.76, 1.17, 12.43], [-11.05, -6.75, 12.43], [-9.67, -5.58, 13.55], [-6.91, -5.58, 13.55], [-8.29, -6.75, 14.68], [-5.52, 1.17, 14.68], [-11.05, -7.2, 17.17], [-8.29, -9.54, 17.17], [-6.91, -8.37, 18.3], [-9.67, -8.37, 18.3], [-5.52, 1.62, 19.43], [-8.29, -7.2, 19.43], [-2.75, 1.17, 21.95], [-11.02, -6.7, 21.92], [-4.14, 0.01, 23.08], [-1.37, -0.02, 23.07], [-8.31, -6.65, 24.24], [-5.51, -10.04, 24.24], [-5.53, -7.22, 7.57], [-13.81, -3.93, 7.56], [-12.43, -2.79, 8.72], [-4.15, -8.37, 8.72], [-5.53, -9.53, 9.85], [-13.81, -1.63, 9.86], [-13.81, -4.41, 12.43], [-5.52, -6.75, 12.43], [-4.14, -5.58, 13.55], [-12.43, -0.0, 13.55], [-13.81, -1.17, 14.68], [-5.52, -9.99, 14.68], [-5.52, -7.2, 17.17], [-13.81, -3.96, 17.17], [-12.43, -2.79, 18.3], [-15.19, -2.79, 18.3], [-5.52, -9.54, 19.43], [-13.81, -1.62, 19.43], [-13.83, -4.44, 21.91], [-5.57, -6.77, 21.9], [-15.19, -5.61, 23.06], [-12.42, -5.55, 23.04], [-13.8, -1.29, 24.09], [-11.06, -4.34, 24.16], [-13.71, -0.06, 48.44], [-12.78, -2.86, 48.37], [-12.8, -2.84, 45.58], [-13.71, -0.06, 45.64], [-13.72, -0.06, 42.47], [-12.8, -2.85, 42.47], [-12.8, -2.85, 39.48], [-13.72, -0.06, 39.48], [-13.72, -0.06, 36.49], [-12.8, -2.85, 36.49], [-12.8, -2.85, 33.5], [-13.72, -0.06, 33.5], [-13.72, -0.05, 30.39], [-12.78, -2.84, 30.33], [-12.8, -2.84, 27.51], [-13.71, -0.05, 27.63], [-6.34, -3.78, 48.44], [-5.42, -6.58, 48.37], [-5.43, -6.56, 45.58], [-6.35, -3.78, 45.64], [-6.35, -3.78, 42.47], [-5.43, -6.56, 42.47], [-5.43, -6.56, 39.48], [-6.35, -3.78, 39.48], [-6.35, -3.78, 36.49], [-5.43, -6.56, 36.49], [-5.43, -6.56, 33.5], [-6.35, -3.78, 33.5], [-6.36, -3.77, 30.38], [-5.43, -6.56, 30.31], [-5.44, -6.54, 27.48], [-6.38, -3.77, 27.63], [-10.03, -1.92, 48.44], [-9.1, -4.72, 48.37], [-9.11, -4.7, 45.58], [-10.03, -1.92, 45.64], [-10.03, -1.92, 42.47], [-9.11, -4.7, 42.47], [-9.11, -4.7, 39.48], [-10.03, -1.92, 39.48], [-10.03, -1.92, 36.49], [-9.11, -4.7, 36.49], [-9.11, -4.7, 33.5], [-10.03, -1.92, 33.5], [-10.02, -1.92, 30.38], [-9.12, -4.72, 30.32], [-9.12, -4.72, 27.49], [-10.01, -1.93, 27.6], [-11.87, 3.66, 48.44], [-10.94, 0.86, 48.37], [-10.95, 0.88, 45.58], [-11.87, 3.66, 45.64], [-11.87, 3.66, 42.47], [-10.95, 0.87, 42.47], [-10.95, 0.87, 39.48], [-11.87, 3.66, 39.48], [-11.87, 3.66, 36.49], [-10.95, 0.87, 36.49], [-10.95, 0.87, 33.5], [-11.87, 3.66, 33.5], [-11.87, 3.66, 30.38], [-10.95, 0.86, 30.4], [-10.96, 0.87, 27.55], [-11.88, 3.64, 27.59], [-4.5, -0.06, 48.44], [-3.58, -2.86, 48.37], [-3.59, -2.84, 45.58], [-4.51, -0.06, 45.64], [-4.51, -0.06, 42.47], [-3.59, -2.85, 42.47], [-3.59, -2.85, 39.48], [-4.51, -0.06, 39.48], [-4.51, -0.06, 36.49], [-3.59, -2.85, 36.49], [-3.59, -2.85, 33.5], [-4.51, -0.06, 33.5], [-4.5, -0.05, 30.4], [-3.59, -2.85, 30.34], [-3.6, -2.83, 27.53], [-4.49, -0.06, 27.65], [-8.19, 1.8, 48.44], [-7.26, -1.0, 48.37], [-7.27, -0.98, 45.58], [-8.19, 1.8, 45.64], [-8.19, 1.8, 42.47], [-7.27, -0.99, 42.47], [-7.27, -0.99, 39.48], [-8.19, 1.8, 39.48], [-8.19, 1.8, 36.49], [-7.27, -0.99, 36.49], [-7.27, -0.99, 33.5], [-8.19, 1.8, 33.5], [-8.19, 1.81, 30.38], [-7.26, -0.98, 30.37], [-7.29, -0.96, 27.53], [-8.19, 1.81, 27.58], [-15.55, -3.78, 48.44], [-9.1, 4.58, 48.37], [-9.11, 4.59, 45.58], [-15.56, -3.78, 45.64], [-15.56, -3.78, 42.47], [-9.11, 4.59, 42.47], [-9.11, 4.59, 39.48], [-15.56, -3.78, 39.48], [-15.56, -3.78, 36.49], [-9.11, 4.59, 36.49], [-9.11, 4.59, 33.5], [-15.56, -3.78, 33.5], [-15.55, -3.76, 30.38], [-9.12, 4.59, 30.37], [-14.64, -6.54, 27.52], [-15.53, -3.75, 27.63], [-8.19, -7.5, 48.44], [-1.74, 0.86, 48.37], [-1.75, 0.88, 45.58], [-8.19, -7.5, 45.64], [-8.19, -7.49, 42.47], [-1.75, 0.87, 42.47], [-1.75, 0.87, 39.48], [-8.19, -7.49, 39.48], [-8.19, -7.49, 36.49], [-1.75, 0.87, 36.49], [-1.75, 0.87, 33.5], [-8.19, -7.49, 33.5], [-8.18, -7.5, 30.39], [-1.73, 0.86, 30.34], [-1.75, 0.86, 27.51], [-8.18, -7.53, 27.65], [-11.87, -5.64, 48.44], [-5.42, 2.72, 48.37], [-5.43, 2.74, 45.58], [-11.87, -5.64, 45.64], [-11.87, -5.63, 42.47], [-5.43, 2.73, 42.47], [-5.43, 2.73, 39.48], [-11.87, -5.63, 39.48], [-11.87, -5.63, 36.49], [-5.43, 2.73, 36.49], [-5.43, 2.73, 33.5], [-11.87, -5.63, 33.5], [-11.88, -5.63, 30.39], [-5.43, 2.73, 30.35], [-5.43, 2.73, 27.54], [-11.89, -5.65, 27.63]], "relaxed_positions_A": [[-11.05, -1.64, 7.57], [-8.29, -3.93, 7.56], [-6.91, -2.79, 8.72], [-9.67, -2.79, 8.72], [-11.05, -3.95, 9.85], [-8.29, -1.63, 9.86], [-8.29, -4.41, 12.43], [-11.05, -1.17, 12.43], [-9.67, 0.0, 13.55], [-6.91, 0.0, 13.55], [-8.29, -1.17, 14.68], [-11.05, -4.41, 14.68], [-11.05, -1.62, 17.17], [-8.29, -3.96, 17.17], [-6.91, -2.79, 18.3], [-9.67, -2.79, 18.3], [-11.05, -3.96, 19.43], [-8.29, -1.62, 19.43], [-8.24, -4.36, 21.93], [-11.02, -1.19, 21.9], [-9.66, -5.51, 23.05], [-6.9, -5.57, 23.07], [-8.29, -1.16, 24.21], [-5.46, -4.49, 24.23], [-11.05, 3.94, 7.57], [-8.29, 1.65, 7.56], [-6.91, 2.79, 8.72], [-9.67, 2.79, 8.72], [-11.05, 1.63, 9.85], [-8.29, 3.95, 9.86], [-8.29, 1.17, 12.43], [-11.05, 4.41, 12.43], [-15.19, -5.58, 13.55], [-12.43, -5.58, 13.55], [-13.81, -6.75, 14.68], [-11.05, 1.17, 14.68], [-11.05, 3.96, 17.17], [-8.29, 1.62, 17.17], [-6.91, 2.79, 18.3], [-9.67, 2.79, 18.3], [-11.05, 1.62, 19.43], [-8.29, 3.96, 19.43], [-8.29, 1.17, 21.94], [-11.06, 4.38, 21.96], [-9.67, -0.01, 23.06], [-6.91, 0.01, 23.07], [-13.77, -6.74, 24.2], [-5.55, 1.18, 24.21], [-5.53, -1.64, 7.57], [-2.76, -3.93, 7.56], [-1.38, -2.79, 8.72], [-4.15, -2.79, 8.72], [-5.53, -3.95, 9.85], [-2.77, -1.63, 9.86], [-2.76, -4.41, 12.43], [-5.52, -1.17, 12.43], [-4.14, 0.0, 13.55], [-1.38, 0.0, 13.55], [-2.76, -1.17, 14.68], [-5.52, -4.41, 14.68], [-5.52, -1.62, 17.17], [-2.76, -3.96, 17.17], [-12.43, 2.79, 18.3], [-4.14, -2.79, 18.3], [-5.52, -3.96, 19.43], [-2.76, -1.62, 19.43], [-2.76, -4.45, 21.91], [-5.51, -1.17, 21.96], [-4.14, -5.65, 23.03], [-12.44, -0.06, 23.02], [-2.77, -1.12, 24.28], [-11.08, 1.12, 24.18], [-11.05, -7.22, 7.57], [-8.29, -9.51, 7.56], [-6.91, -8.37, 8.72], [-9.67, -8.37, 8.72], [-5.53, 1.63, 9.85], [-8.29, -7.21, 9.86], [-2.76, 1.17, 12.43], [-11.05, -6.75, 12.43], [-9.67, -5.58, 13.55], [-6.91, -5.58, 13.55], [-8.29, -6.75, 14.68], [-5.52, 1.17, 14.68], [-11.05, -7.2, 17.17], [-8.29, -9.54, 17.17], [-6.91, -8.37, 18.3], [-9.67, -8.37, 18.3], [-5.52, 1.62, 19.43], [-8.29, -7.2, 19.43], [-2.75, 1.16, 21.96], [-11.02, -6.7, 21.92], [-4.14, 0.01, 23.1], [-1.38, -0.01, 23.1], [-8.31, -6.66, 24.23], [-5.51, -10.04, 24.24], [-5.53, -7.22, 7.57], [-13.81, -3.93, 7.56], [-12.43, -2.79, 8.72], [-4.15, -8.37, 8.72], [-5.53, -9.53, 9.85], [-13.81, -1.63, 9.86], [-13.81, -4.41, 12.43], [-5.52, -6.75, 12.43], [-4.14, -5.58, 13.55], [-12.43, 0.0, 13.55], [-13.81, -1.17, 14.68], [-5.52, -9.99, 14.68], [-5.52, -7.2, 17.17], [-13.81, -3.96, 17.17], [-12.43, -2.79, 18.3], [-15.19, -2.79, 18.3], [-5.52, -9.54, 19.43], [-13.81, -1.62, 19.43], [-13.84, -4.43, 21.92], [-5.57, -6.77, 21.91], [-15.19, -5.6, 23.08], [-12.42, -5.55, 23.05], [-13.81, -1.27, 24.11], [-11.05, -4.34, 24.16], [-13.71, -0.06, 48.4], [-12.78, -2.86, 48.33], [-12.8, -2.85, 45.55], [-13.71, -0.06, 45.6], [-13.72, -0.06, 42.44], [-12.79, -2.85, 42.44], [-12.79, -2.85, 39.45], [-13.72, -0.06, 39.45], [-13.72, -0.06, 36.46], [-12.79, -2.85, 36.46], [-12.79, -2.85, 33.46], [-13.72, -0.06, 33.46], [-13.72, -0.06, 30.39], [-12.79, -2.84, 30.3], [-12.8, -2.84, 27.51], [-13.71, -0.05, 27.61], [-6.34, -3.78, 48.4], [-5.42, -6.58, 48.33], [-5.43, -6.57, 45.55], [-6.35, -3.78, 45.6], [-6.35, -3.78, 42.44], [-5.43, -6.57, 42.44], [-5.43, -6.57, 39.45], [-6.35, -3.78, 39.45], [-6.35, -3.78, 36.46], [-5.43, -6.57, 36.46], [-5.43, -6.57, 33.46], [-6.35, -3.78, 33.46], [-6.36, -3.78, 30.39], [-5.43, -6.56, 30.29], [-5.43, -6.55, 27.5], [-6.38, -3.78, 27.61], [-10.03, -1.92, 48.4], [-9.1, -4.72, 48.33], [-9.11, -4.71, 45.55], [-10.03, -1.92, 45.6], [-10.03, -1.92, 42.44], [-9.11, -4.71, 42.44], [-9.11, -4.71, 39.45], [-10.03, -1.92, 39.45], [-10.03, -1.92, 36.46], [-9.11, -4.71, 36.46], [-9.11, -4.71, 33.46], [-10.03, -1.92, 33.46], [-10.03, -1.92, 30.38], [-9.12, -4.72, 30.3], [-9.12, -4.72, 27.5], [-10.02, -1.92, 27.57], [-11.87, 3.66, 48.4], [-10.94, 0.86, 48.33], [-10.95, 0.87, 45.55], [-11.87, 3.66, 45.6], [-11.87, 3.66, 42.44], [-10.95, 0.87, 42.44], [-10.95, 0.87, 39.45], [-11.87, 3.66, 39.45], [-11.87, 3.66, 36.46], [-10.95, 0.87, 36.46], [-10.95, 0.87, 33.46], [-11.87, 3.66, 33.46], [-11.88, 3.66, 30.38], [-10.95, 0.87, 30.38], [-10.95, 0.86, 27.58], [-11.89, 3.65, 27.57], [-4.5, -0.06, 48.4], [-3.58, -2.86, 48.33], [-3.59, -2.85, 45.55], [-4.51, -0.06, 45.6], [-4.51, -0.06, 42.44], [-3.59, -2.85, 42.44], [-3.59, -2.85, 39.45], [-4.51, -0.06, 39.45], [-4.51, -0.06, 36.46], [-3.59, -2.85, 36.46], [-3.59, -2.85, 33.46], [-4.51, -0.06, 33.46], [-4.5, -0.06, 30.4], [-3.59, -2.85, 30.31], [-3.59, -2.84, 27.52], [-4.49, -0.06, 27.62], [-8.18, 1.8, 48.4], [-7.26, -1.0, 48.33], [-7.27, -0.99, 45.55], [-8.19, 1.8, 45.6], [-8.19, 1.8, 42.44], [-7.27, -0.99, 42.44], [-7.27, -0.99, 39.45], [-8.19, 1.8, 39.45], [-8.19, 1.8, 36.46], [-7.27, -0.99, 36.46], [-7.27, -0.99, 33.46], [-8.19, 1.8, 33.46], [-8.19, 1.81, 30.39], [-7.27, -0.98, 30.34], [-7.27, -0.97, 27.54], [-8.19, 1.81, 27.55], [-15.55, -3.78, 48.4], [-9.1, 4.58, 48.33], [-9.11, 4.59, 45.55], [-15.55, -3.78, 45.6], [-15.56, -3.78, 42.44], [-9.11, 4.59, 42.44], [-9.11, 4.59, 39.45], [-15.56, -3.78, 39.45], [-15.56, -3.78, 36.46], [-9.11, 4.59, 36.46], [-9.11, 4.59, 33.46], [-15.56, -3.78, 33.46], [-15.56, -3.77, 30.39], [-9.12, 4.59, 30.35], [-14.64, -6.55, 27.55], [-15.54, -3.76, 27.61], [-8.18, -7.5, 48.4], [-1.73, 0.86, 48.33], [-1.75, 0.87, 45.55], [-8.19, -7.5, 45.6], [-8.19, -7.5, 42.44], [-1.75, 0.87, 42.44], [-1.75, 0.87, 39.45], [-8.19, -7.5, 39.45], [-8.19, -7.5, 36.46], [-1.75, 0.87, 36.46], [-1.75, 0.87, 33.46], [-8.19, -7.5, 33.46], [-8.19, -7.5, 30.4], [-1.73, 0.86, 30.3], [-1.75, 0.86, 27.51], [-8.18, -7.52, 27.63], [-11.87, -5.64, 48.4], [-5.42, 2.72, 48.33], [-5.43, 2.73, 45.55], [-11.87, -5.64, 45.6], [-11.87, -5.64, 42.44], [-5.43, 2.73, 42.44], [-5.43, 2.73, 39.45], [-11.87, -5.64, 39.45], [-11.87, -5.64, 36.46], [-5.43, 2.73, 36.46], [-5.43, 2.73, 33.46], [-11.87, -5.64, 33.46], [-11.88, -5.63, 30.39], [-5.43, 2.73, 30.32], [-5.43, 2.74, 27.54], [-11.89, -5.65, 27.61]], "largest_force_eV_per_A": 0.035}, "notes_on_the_results": {"warnings": ["Spin–orbit coupling may close or invert PbS's gap, so its edges may be out by a few tenths of an eV.", "The comparison with measurements had no search of the whole zone, and took every spin–orbit shift from r²SCAN, so it doesn't test how the edges of PbS are found here."]}, "run_times": ["structure search with the learned potential PET-MAD and D3 (264 atoms): 554 s on 16 vCPUs (AMD EPYC).", "r²SCAN+rVV10 potentials and edges of a bulk crystal in our DFT code, 2 runs (2 to 6 atoms): 4 to 5 s each on 16 vCPUs (AMD EPYC).", "HSE06 band edges of a bulk crystal in our DFT code, 2 runs (2 to 6 atoms): 7 to 8 s each on 16 vCPUs (AMD EPYC).", "r²SCAN+rVV10 relaxation of a slab in our DFT code, 3 runs (120 to 264 atoms): 47 to 542 s each on 16 vCPUs (AMD EPYC).", "r²SCAN+rVV10 single point of a slab in our DFT code, 3 runs (120 to 264 atoms): 32 to 246 s each on 16 vCPUs (AMD EPYC).", "HSE06 band edges of SiS₂, at listed points and over the zone, in our DFT code (6 atoms): 10 s on 16 vCPUs (Intel Xeon).", "HSE06 band edges of PbS, at listed points and over the zone, in our DFT code (2 atoms): 9 s on 16 vCPUs (AMD EPYC).", "HSE06 band edges of PbS over the zone, without and with spin–orbit coupling, each started from r²SCAN, in our DFT code (2 atoms): 54 s on 16 vCPUs (Intel Xeon)."]}